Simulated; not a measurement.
{"property": "segregation of a dopant, solute or vacancy to a planar fault", "host": "GaP", "host_structure": "zinc-blende", "fault": "coherent twin boundary on (1 1 1)", "guest": "B on a site of Ga, neutral", "series": ["Guests on sites of Ga at the coherent twin boundary on (1 1 1) in zinc-blende GaP"], "definition": "A segregation energy is that of the cell with the guest at a site, less that with it at the reference, 8.3 Å from the fault's middle. A negative one means that the fault binds the guest. The twin is a rotated one, which keeps the crystal's polarity. The record is for this charge alone, which needn't be the stable one.", "method": "r²SCAN in VASP 6.6.1, with plane waves and PAW, in a fixed periodic cell of 288 sites, in which the faults lie 19 Å apart and the guest 13.4 Å from its images. The learned potential PET-MAD, which knows no charge, relaxed 24 starts, with the guest or its neighbours pushed off each site. r²SCAN relaxed every atom, from each ideal site, shaken and without symmetry. It took the PAW files P, Ga and B, and our own optimiser moved the atoms. Any Bader charges are critic2's, on VASP's grid, and any moments are within the PAW spheres. The plane waves had a cutoff of 400 eV, with Gaussian smearing of 0.01 eV, and energies are taken to zero width. The k-mesh was 2×2×1, shifted off Γ. Each final structure was run with and without spin, unless it had closed shells and a gap of over 0.4 eV, and the lower state kept. HSE06 and PBEsol repeated the main sites as single points on r²SCAN's structures, at 400 and 400 eV. The structures were scaled by 1.001 for PBEsol, which brings the pure host to that functional's own volume. HSE06 began from r²SCAN's spin, at the one k-point (¼, ¼, ¼) and with a coarser grid for the orbitals, and its energies add r²SCAN's change from those to its own mesh and grid. There is no spin–orbit coupling, and no vibration or temperature. Neighbours are listed out to 2.89 Å, or to 1.22 times the nearest one's distance if that is more. The clean fault's and the perfect crystal's values are from smaller cells, with their own meshes and cutoffs.", "known_errors": "No segregation energy has been checked against a measurement. Wider or longer cells moved ten guests' energies by 0.003 eV (3%) on average, and at most by 0.019. A search with about three times the starts, and harder shakes, changed one of 32 cases drawn at random by over 0.01 eV: an interstitial H, by 0.08. None of those guests had a lone pair. Any checks and tests that are quoted were made in another program, our DFT code, on like cells. On 33 cases in semiconductors, the two programs' segregation energies differed on average by 0.005 eV (2%) in r²SCAN and 0.004 (2%) in HSE06, and at most by 0.04 of 1.5 eV.", "segregation_energy_on_the_site_nearest_the_fault's_middle_eV": {"r2SCAN": 0.057, "HSE06": 0.052, "PBEsol": 0.05}, "agreement": "The methods agree on the sign. They span 0.007, or 13% of their mean size.", "lowest_site_near_the_fault": {"height_ang": 1.98, "segregation_energy_eV": {"r2SCAN": -0.007, "HSE06": -0.009, "PBEsol": -0.012}}, "sites": [{"height_ang": -1.19, "segregation_energy_eV": {"r2SCAN": 0.057, "HSE06": 0.052, "PBEsol": 0.05}, "r2SCAN": {"without_the_guest": {"stacking": "hexagonal", "neighbours_ang": "3 P at 2.369, 1 P at 2.378"}, "neighbours_ang": "3 P at 2.070, 1 P at 2.091", "move_off_the_site_ang": 0.01, "bader_charge_e": 0.5, "gap_on_a_mesh_that_misses_the_band_edges_eV": 2.03}}, {"height_ang": 1.98, "segregation_energy_eV": {"r2SCAN": -0.007, "HSE06": -0.009, "PBEsol": -0.012}, "r2SCAN": {"without_the_guest": {"stacking": "cubic", "neighbours_ang": "4 P at 2.368"}, "neighbours_ang": "1 P at 2.064, 3 P at 2.071", "move_off_the_site_ang": 0.0, "bader_charge_e": 0.5, "gap_on_a_mesh_that_misses_the_band_edges_eV": 2.04}}, {"height_ang": -4.35, "segregation_energy_eV": {"r2SCAN": 0.009}, "r2SCAN": {"without_the_guest": {"stacking": "cubic", "neighbours_ang": "4 P at 2.367"}, "neighbours_ang": "1 P at 2.068, 3 P at 2.073", "move_off_the_site_ang": 0.01, "bader_charge_e": 0.5, "gap_on_a_mesh_that_misses_the_band_edges_eV": 2.05}}, {"height_ang": 5.13, "segregation_energy_eV": {"r2SCAN": -0.001}, "r2SCAN": {"without_the_guest": {"stacking": "cubic", "neighbours_ang": "4 P at 2.367"}, "neighbours_ang": "1 P at 2.066, 3 P at 2.073", "move_off_the_site_ang": 0.0, "bader_charge_e": 0.5, "gap_on_a_mesh_that_misses_the_band_edges_eV": 2.06}}, {"height_ang": -7.5, "segregation_energy_eV": {"r2SCAN": 0.001}, "r2SCAN": {"without_the_guest": {"stacking": "cubic", "neighbours_ang": "4 P at 2.367"}, "neighbours_ang": "1 P at 2.067, 3 P at 2.073", "move_off_the_site_ang": 0.0, "bader_charge_e": 0.5, "gap_on_a_mesh_that_misses_the_band_edges_eV": 2.05}}, {"height_ang": 8.29, "role": "the reference", "stands_at_eV": 0.0, "r2SCAN": {"without_the_guest": {"stacking": "cubic", "neighbours_ang": "4 P at 2.367"}, "neighbours_ang": "1 P at 2.066, 3 P at 2.073", "move_off_the_site_ang": 0.0, "bader_charge_e": 0.5, "gap_on_a_mesh_that_misses_the_band_edges_eV": 2.05}}], "change_in_the_fault's_energy_for_each_percent_of_those_sites_mJ_per_m2": {"about": "It's an estimate for dilute guests spread at random, with no segregation. One part sums the energies on the 4 atomic planes of Ga nearest the fault, and is uncertain by about 0.2, from the reference alone. The other is from the fault's own stress, as each per cent changes the lattice by −0.17%, taken as alike along all axes.", "r2SCAN": 0.0, "its_parts": {"from_the_sites": 0.7, "from_the_lattice": -0.7}}, "relaxation_volume_at_the_reference_from_the_cell's_pressure_r2SCAN_ang3": -20.9, "clean_fault_r2SCAN": {"energy_mJ_per_m2": 20.4, "expansion_along_the_normal_ang": 0.013, "volume_for_each_site_ang3": 20.43}, "perfect_crystal_r2SCAN": {"space_group": "F-43m (216)", "unstrained_cell_to_which_the_indices_refer": {"a_ang": 5.466, "b_ang": 5.466, "c_ang": 5.466, "alpha": 90.0, "beta": 90.0, "gamma": 90.0}, "bulk_modulus_at_fixed_shape_and_sites_GPa": 91, "unstrained_gap_on_its_own_denser_mesh_eV": 1.9}, "structures_r2SCAN": {"about": "The atoms are those nearest the guest, in Å from it, with z along the fault's normal.", "cell_ang": [[11.596, -6.695, 0.0], [0.0, 13.39, 0.0], [0.0, 0.0, 37.899]], "at_a_height_of_-1.19_ang": ["B 0.000 0.000 0.000", "P 1.691 0.977 -0.685", "P -1.691 0.978 -0.685", "P 0.000 -1.953 -0.687", "P 0.000 0.002 2.091", "Ga 1.883 1.088 -3.076", "Ga 0.000 -2.173 -3.077", "Ga -1.882 1.088 -3.076", "Ga -1.905 -3.264 0.014", "Ga 1.904 -3.265 0.014", "Ga 3.780 -0.016 0.014", "Ga -3.780 -0.015 0.014", "Ga 1.876 3.283 0.014", "Ga -1.876 3.283 0.014", "Ga 0.000 -2.185 3.097", "Ga 1.893 1.094 3.097", "Ga -1.894 1.095 3.097"], "at_the_reference": ["B 0.000 0.000 0.000", "P 0.000 -0.001 2.066", "P 1.694 0.977 -0.688", "P 0.000 -1.956 -0.687", "P -1.694 0.977 -0.688", "Ga 0.000 2.186 3.070", "Ga -1.893 -1.094 3.070", "Ga 1.894 -1.094 3.070", "Ga 1.882 1.086 -3.081", "Ga 0.001 -2.173 -3.081", "Ga -1.881 1.086 -3.081", "Ga 1.883 3.280 0.003", "Ga -1.899 -3.271 0.003", "Ga -3.782 -0.010 0.003", "Ga -1.882 3.280 0.003", "Ga 3.782 -0.011 0.003", "Ga 1.900 -3.271 0.003"]}, "run_times": ["r²SCAN relaxation of the perfect crystal, in VASP (2 atoms): 101 s on 16 vCPUs (AMD EPYC).", "r²SCAN relaxation of a fault, with single points of it and of the perfect crystal, in VASP (24 atoms): 534 s on 32 vCPUs (AMD EPYC).", "a search of a guest's sites and forms on the learned potential PET-MAD (288 atoms): 166 s on 16 vCPUs (AMD EPYC).", "r²SCAN runs of the wide cell without a guest, in VASP, 2 runs (288 atoms): 1,893 to 5,786 s each on 32 vCPUs (AMD EPYC).", "r²SCAN relaxation and single point of a guest at one site, in VASP, 6 runs (288 atoms): 4,661 to 15,795 s each on 32 vCPUs (AMD EPYC, Intel Xeon).", "HSE06 single points on r²SCAN's structures, in VASP, 3 runs (288 atoms): 9,383 to 11,362 s each on 32 vCPUs (AMD EPYC).", "PBEsol search for the perfect crystal's volume, in VASP (2 atoms): 11 s on 16 vCPUs (AMD EPYC).", "PBEsol single points on r²SCAN's structures, in VASP, 3 runs (288 atoms): 598 to 668 s each on 32 vCPUs (AMD EPYC)."]}